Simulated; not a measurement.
{"subject": "Segregation of B to the Σ5 (310)[001] symmetric tilt boundary of W (bcc)", "series": ["Guests at the Σ5 (310)[001] symmetric tilt boundary of W (bcc), in which the guest changes", "B at the grain boundaries of W (bcc), in which the boundary changes", "B at the Σ5 (310)[001] symmetric tilt boundary of bcc metals, in which the host changes"], "method": "Plane-wave PAW r²SCAN, at a cutoff of 330 eV, with no spin–orbit coupling, zero-point energy or entropy. The periodic cell has 130 sites and one guest for every 0.79 nm² of the boundary, 9.4 Å from its images. Its size is fixed, and its second boundary, whose atoms are held, is 13.3 Å away. The learned potential PET-MAD proposed forms at the boundary from 56 starts. r²SCAN relaxed 2 of those forms, mostly the likeliest to be lowest. The perfect crystal, in a cell of 128 sites, was searched likewise. The starts had the guest both on sites and in holes, and an atom that it replaces goes to the perfect crystal. A guest beside a vacancy wasn't tried, and a large one may lie lower there. Relaxations ran to 0.015 eV/Å, looser than the program's default, on 5 k-points with a Gaussian smearing of 0.25 eV. Each energy is a single point on 26 k-points, at a smearing of 0.15 eV, with a search for lower electronic states, extrapolated to no smearing. In those the program solves a few k-points and interpolates to the rest, which isn't its default, and the search's trials take a coarser mesh. The other cells' meshes are about as dense. The other methods are such single points on r²SCAN's lowest structures, scaled to their own volume of W: PBEsol (330 eV, lengths × 0.9952) and RPBE (330 eV, lengths × 1.0091). Neighbours are an element's atoms up to 1.25 times as far as its nearest. A segregation energy is a form's energy less that of the guest's lowest form in the perfect crystal, so a negative one means that the boundary binds it. Whether the guest would dissolve or precipitate isn't tested.", "known_errors": "In our tests on 14 cases in metals, twice the area moved the lowest segregation energy by 0.04 eV on average (6% of the mean size, and at most 0.20 eV), and the change in the work of separation by 0.05 eV on average (5% of the mean size, and at most 0.39 eV). Harder searches on other potentials found a form over 0.05 eV lower, in the bulk or at the boundary, in none of 40 random cases, and on the faces in 1 of 40.", "lab_check": "This sort missed its lab check, of segregation energies in metals. Differences between guests' enthalpies in one metal were off by 0.43 eV, or 139% of their measured size. The median of three of our higher-energy boundaries stood for a polycrystal. Ours is the lowest site's energy at 0 K, while a measurement is made hot, and averages over many sites.", "clean_boundary": {"method": "r²SCAN", "crystal": "bcc", "sigma": 5, "disorientation_deg": 36.87, "energy_J_m2": 2.387, "excess_volume_A": 0.31, "work_of_separation_J_m2": 5.77, "roomiest_hole_radius_A": 2.23, "roomiest_hole_radius_in_the_bulk_A": 1.77, "repeat_in_coincidence_cells": 1, "found_by": "A search of 2,115 trials on interatomic potentials, ranked by the learned PET-MAD, varied the grains' slide, the boundary's number of atoms and its repeat, at the crystal's composition. r²SCAN relaxed the lowest candidates, and this is the lowest of those that ended soundly, or the simplest that ties with it."}, "in_the_perfect_crystal": [{"form": "interstitial", "r²SCAN": {"nearest_site_of_the_clean_cell_A": 1.58, "guest_to_neighbours_A": {"W": [1.97, 1.97, 2.21, 2.21, 2.21, 2.21]}, "guest_Voronoi_volume_A3": 9.6, "largest_move_of_the_host_A": 0.38, "guest_Bader_charge_e": -1.28}}, {"form": "in place of W", "r²SCAN": {"site_without_the_guest": {"neighbours": "14 W at a mean 2.92 Å", "Voronoi_volume_A3": 15.9}, "guest_off_that_site_A": 0.76, "guest_to_neighbours_A": {"W": [2.35, 2.35, 2.36, 2.36, 2.44]}, "guest_Voronoi_volume_A3": 14.9, "largest_move_of_the_host_A": 0.03, "guest_Bader_charge_e": -0.77, "above_the_lowest_eV": 0.6}}], "at_the_boundary": [{"form": "interstitial, on the plane", "such_places_per_nm2": 6.3, "r²SCAN": {"nearest_site_of_the_clean_cell_A": 2.13, "guest_to_neighbours_A": {"W": [2.28, 2.28, 2.33, 2.33, 2.34, 2.35, 2.49, 2.49]}, "guest_Voronoi_volume_A3": 11.0, "largest_move_of_the_host_A": 0.17, "guest_Bader_charge_e": -1.19, "segregation_energy_eV": -4.27}}], "lowest_form": {"segregation_energy_eV": {"r²SCAN": -4.27, "PBEsol": -4.24, "RPBE": -3.93}, "agreement": "The methods agree on the sign. In r²SCAN, PBEsol and RPBE the boundary binds the guest. They span 0.34 eV, or 8% of the largest."}, "cohesion": {"method": "The cell is parted at the weakest cut that was found for the clean boundary (others may be as weak) by 13 Å of vacuum, with a dipole correction, and relaxed. The change in the work of separation is the guest's energy on the faces less that in its lowest form at the boundary (Rice and Wang's measure), so a positive one strengthens it and a negative one embrittles it. This is ideal brittle parting, with no plasticity, and it matters only as far as the guest gathers there. r²SCAN relaxed 2 of the potential's forms on the faces.", "lab_check": "This sort passed its lab check, of the sign of a guest's effect on cohesion in metals. Most of those measurements are loose, and the size of the change is unchecked.", "with_the_guest_in_its_lowest_form_on_or_just_under_either_face": {"form": "added, 0.3 Å beyond the outermost plane of a face", "r²SCAN": {"guest_to_neighbours_A": {"W": [2.24, 2.24, 2.3, 2.3, 2.34]}, "largest_move_of_the_host_A": 0.17, "guest_Bader_charge_e": -1.06, "change_in_work_function_eV": 0.11, "segregation_energy_eV": -3.87}, "change_in_work_of_separation_eV_per_guest": {"r²SCAN": 0.4, "PBEsol": 0.54, "RPBE": 0.44}, "at_this_coverage": {"r²SCAN": {"J_m2": 0.08, "percent_of_the_clean_work": 1.4}}, "agreement": "The methods agree on the sign. In r²SCAN, PBEsol and RPBE it raises the work of separation of the boundary. They span 0.14 eV, or 26% of the largest."}, "with_the_guest_left_where_that_cut_finds_it": "the same form"}, "structure": {"about": "The lowest form at the boundary, relaxed in r²SCAN, in Å, from the guest outwards. The boundary is normal to z.", "cell": [[7.922, 5.011, 0.0], [-7.922, 5.011, 0.0], [0.0, 0.0, 26.677]], "atoms": "B 0.00 0.00 0.00; W -1.35 1.27 -1.32; W 1.35 1.27 1.32; W -1.59 -1.70 -0.03; W 1.59 -1.70 0.03; W -0.22 -0.77 2.20; W 0.21 -0.78 -2.20; W 1.79 1.21 -1.22; W -1.80 1.21 1.22; W 0.00 3.29 0.00; W 2.94 -0.77 2.18; W -2.94 -0.77 -2.18; W 0.24 2.27 -3.19; W -0.25 2.27 3.19; W -0.32 -3.76 1.24; W 0.32 -3.76 -1.24; W 3.40 -0.76 -2.13; W -3.40 -0.75 2.13; W 1.34 -2.76 3.17; W -1.34 -2.76 -3.17; W -1.34 0.25 -4.20; W 1.34 0.25 4.20; W 1.84 0.24 -4.18; W -1.84 0.24 4.18; W -1.84 -2.75 3.17; W 1.84 -2.75 -3.17; W -4.44 1.24 -1.25; W 4.44 1.24 1.25; W 2.94 2.28 3.20; W -2.94 2.28 -3.20; W 4.75 -1.75 0.00; W -4.76 -1.76 0.00; W 3.41 2.25 -3.17; W -3.41 2.25 3.17; W 5.05 1.23 -1.24; W -5.05 1.23 1.24; W 0.26 -1.76 -5.18; W -0.26 -1.76 5.18; W -4.50 0.24 -4.19; W 4.50 0.24 4.19; W 2.91 -1.76 5.17; W -2.91 -1.76 -5.17; W 1.33 3.26 5.18; W -1.33 3.26 -5.18; W 0.27 1.26 -6.17; W -0.27 1.26 6.17; W -0.26 -4.77 4.18; W 0.26 -4.77 -4.18; W 1.85 3.26 -5.17; W -1.85 3.26 5.17; W -3.42 -1.75 5.17; W 3.42 -1.75 -5.17; W 6.09 -0.77 2.14; W -6.09 -0.77 -2.14; W -5.01 0.24 4.18; W 5.01 0.24 -4.18; W -2.90 1.25 -6.18; W 2.91 1.25 6.18; W 6.58 -0.76 -2.15; W -6.59 -0.75 2.15; W -3.43 1.26 6.17; W 3.44 1.25 -6.17; W 1.32 -3.75 6.17; W -1.32 -3.76 -6.17; W -1.31 -0.75 -7.19; W 1.31 -0.75 7.19; W -1.85 -3.75 6.17; W 1.85 -3.76 -6.17; W 1.86 -0.75 -7.18; W -1.85 -0.75 7.18; W 0.27 4.26 -7.18; W -0.27 4.26 7.18; W -4.48 -0.75 -7.18; W 4.48 -0.75 7.18; W 1.31 2.26 8.18; W -1.31 2.26 -8.18; W 0.28 -2.75 -8.18; W -0.28 -2.75 8.18; W -1.86 2.26 8.18; W 1.86 2.26 -8.18; W -5.02 -0.75 7.19; W 5.03 -0.75 -7.18; W 2.89 -2.75 8.18; W -2.89 -2.75 -8.18; W 0.29 0.26 -9.17; W -0.29 0.26 9.17; W 3.44 -2.75 -8.18; W -3.44 -2.75 8.18; W -2.88 0.26 -9.17; W 2.88 0.26 9.17; W 3.45 0.26 -9.17; W -3.45 0.26 9.17; W -1.29 -1.76 -10.18; W 1.29 -1.76 10.18; W -1.88 -1.76 10.18; W 1.88 -1.76 -10.18; W 0.29 3.25 -10.18; W -0.29 3.25 10.18; W -6.05 0.26 -9.17; W 6.05 0.26 9.17; W -4.46 -1.76 -10.18; W 4.46 -1.76 10.18; W 6.62 0.26 -9.17; W -6.62 0.26 9.17; W -1.29 1.27 -11.20; W 1.30 1.27 11.20; W 1.87 1.27 -11.19; W -1.87 1.27 11.20; W -5.04 -1.76 10.18; W 5.05 -1.76 -10.18; W 0.29 -3.75 -11.19; W -0.29 -3.75 11.20; W -4.46 1.27 -11.19; W 4.46 1.27 11.20; W -0.37 -0.74 12.11; W 0.37 -0.74 -12.11; W 5.04 1.27 -11.19; W -5.04 1.27 11.19; W -2.79 -0.74 -12.11; W 2.80 -0.74 12.11; W -3.54 -0.74 12.11; W 3.54 -0.74 -12.11; W -5.96 -0.74 -12.11; W 5.97 -0.74 12.11; W 0.00 2.23 -13.34; W -1.58 -2.78 -13.34; W 1.59 -2.78 -13.34; W -6.71 -0.74 12.11; W 6.71 -0.74 -12.11; W -3.17 2.23 -13.34; W 3.17 2.23 -13.34"}, "run_times": ["relaxations with the learned potential PET-MAD, which propose the guest's sites, 4 runs (128 to 130 atoms): 77 to 132 s each on 16 vCPUs (AMD EPYC, Intel Xeon).", "r²SCAN relaxation, 12 runs (128 to 131 atoms): 105 to 1,099 s each on 8 vCPUs (AMD EPYC, Intel Xeon).", "r²SCAN single point, with a search for lower electronic states, in the DFT code, 5 runs (128 to 131 atoms): 31 to 39 s each on one H200.", "PBEsol stresses of the perfect crystal, for its lattice, in the DFT code (1 atoms): 4 s on 16 vCPUs (AMD EPYC).", "PBEsol single point, with a search for lower electronic states, in the DFT code, 5 runs (128 to 131 atoms): 14 to 31 s each on one H200.", "RPBE stresses of the perfect crystal, for its lattice, in the DFT code (1 atoms): 5 s on 16 vCPUs (AMD EPYC).", "RPBE single point, with a search for lower electronic states, in the DFT code, 5 runs (128 to 131 atoms): 12 to 31 s each on one H200.", "r²SCAN single point, with a search for lower electronic states, in the DFT code, 2 runs (130 to 131 atoms): 717 to 1,442 s each on 16 vCPUs (AMD EPYC, Intel Xeon).", "PBEsol single point, with a search for lower electronic states, in the DFT code (131 atoms): 27 s on one H100.", "RPBE single point, with a search for lower electronic states, in the DFT code (131 atoms): 28 s on one H100."]}